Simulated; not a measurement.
{"capacitor": "A film of wurtzite Al₀.₆₇Sc₀.₃₃N (0001), 8 cation planes thick, at the polar bulk's lattice, between Pt(111) electrodes, polarised upwards, with one added N atom in the layer of cation plane 2", "model": "It's a periodic stack at 0 K, which starts as one domain with abrupt, coherent interfaces, though the search may move their outermost anions. One slab of the electrode joins the film's top to the next image's bottom, which shorts the capacitor. The cell's area is 55.3 Å², each plane has 6 of the film's cations, and the electrodes are strained onto it. The alloy is one ordered arrangement, with the same composition in every layer, and its rarer cations in zigzag chains of neighbours across the film, so its gap can differ from a random alloy's. Unless a change is named, the film starts stoichiometric, in whole bilayers. Polarisation is counted from the flat, layered form's, so it points to the metal-polar face.", "method": "Plane-wave PAW DFT in VASP 6.6.1 at 520 eV, with 3 irreducible k-points, Gaussian smearing of 0.15 eV and no spin. For each face the learned potential PET-MAD proposed structures, from a basin-hopping search of the registry and the outermost atoms' places, at one orientation of the electrode. Where it found several low ones, they were ranked by three DFT steps each, in a film of 6 cation planes whose middle was held as in the bulk. The whole stack's atoms and its third cell vector were then relaxed in r²SCAN+rVV10, with PET-MAD proposing the steps. Every other method is a single point on that structure. In that relaxed stack PET-MAD tried 24 places for the atom. After three DFT steps its best starts had 0.00 eV and 0.00 eV over the one that was relaxed in r²SCAN+rVV10, as a neutral cell. The defect repeats every 55 Å² (1.8×10¹⁴ cm⁻²), with its nearest image 5.6 Å away. A defect can trade electrons with the electrodes, and a charged one is then a sheet of charge, which can cost more than a dilute one would. The N comes from N₂ at 0 K, with no zero-point energy or correction of the molecule's binding. Where atoms took each other's sites, the defect is given where it ended. The bands' shifts are those of the electrostatic potential at the cations. A barrier is the distance from the Fermi level to the film's band edge, extrapolated to its outermost cations along the straight line of the electrostatic potential at its middle's atoms, whose slope is the field. In a polar (001) fluorite that line is fitted with a tail from each face, which falls to 31% a plane, so its field is the one that the middle would have without the faces' distortions. r²SCAN+rVV10's edges are those of a crystal that repeats the film's middle, on a Γ-centred mesh and without spin–orbit coupling. A layer's offset is null where it lacks a fifth or more of the bulk's anions.", "known_errors": "These energies have no measured values to be checked against. Faces of nearly the same energy can have very different barriers, and the search can miss a lower one. Between HfO₂, Hf₀.₅Zr₀.₅O₂ and ZrO₂ on one electrode, beyond the usual shift between those films, 30% of the barriers differed by over 0.25 eV (14% of their mean), and the worst by 2.5 eV, which can reverse the change on switching. So such a difference may come from the face that was found, and not from the film or electrode.", "numerical_checks": "The relaxation took 5 DFT points, and left a largest force of 0.024 eV/Å. A single point with spin ended with moments of up to 0.23 µB, on N, and an energy 0.093 eV a cell lower.", "the_film's_bulk": {"lattice": "stress-free", "atoms_in_its_cell": 12, "that_cell's_r²SCAN+rVV10_edges_A": [5.636, 5.657, 4.96], "angles_deg": [90.0, 90.0, 119.9], "gaps_eV": {"r²SCAN+rVV10": 3.28, "PBEsol": 2.8, "LDA": 2.75, "RPBE": 2.94, "TASK": 3.93, "HSE06": 4.2}, "the_polar_phase's_r²SCAN+rVV10_polarisation_across_the_film_uC_per_cm2": 106.3, "its_PBEsol_optical_permittivity": 5.7}, "the_electrodes": {"crystal": "fcc Pt", "face": "Pt(111)", "r²SCAN+rVV10_bulk_a_b_c_A": [3.935, 3.935, 3.935], "principal_strains_to_fit_the_film_percent": [1.8, 1.3], "atomic_planes": 5, "atoms_in_its_first_plane": {"Pt": 8}}, "energy_to_make_it_eV": {"r²SCAN+rVV10": 2.71, "PBEsol": 2.46, "LDA": 2.11, "RPBE": 3.03, "the_methods_agree_in_sign": "yes", "PBEsol_on_a_finer_k-mesh": 2.46, "r²SCAN+rVV10_with_spin": 2.63}, "without_the_defect": {"outcome": "It stays polar, with 102% of the bulk's polarisation across its middle.", "r²SCAN+rVV10_barriers_at_the_bottom_and_top_eV": {"for_electrons": [1.89, 2.22], "for_holes": [1.45, 1.12]}, "r²SCAN+rVV10_upward_field_MV_per_cm": 1.9}, "r²SCAN+rVV10_surroundings": {"the_moved_or_added_atom": {"height_above_the_bottom_cation_plane_A": 2.82, "its_nearest_atoms_A": "N 1.39; Al 1.86; Al 2.12; Sc 2.16; Sc 2.18; N 2.65; N 2.77", "Bader_charge_e": -1.3}, "electrons_that_the_electrode's_own_atoms_gain_at_the_bottom_and_top_by_Bader": [-0.04, -0.03], "cation_planes_from_the_bottom": {"height_A": [0.0, 2.64, 5.13, 7.62, 10.1, 12.58, 15.05, 17.59], "cations'_offset_above_their_layer's_anions_A": [0.46, 0.68, 0.51, 0.5, 0.5, 0.5, 0.5, 0.55], "that_offset_in_the_bulk_A": [0.5, 0.5, 0.5, 0.5, 0.5, 0.5, 0.5, 0.5], "states_at_the_Fermi_level_per_eV_and_cation": [0.045, 0.035, 0.016, 0.0013, 0.00078, 0.0009, 0.011, 0.017], "cations'_mean_Bader_charge_e": [2.23, 2.22, 2.23, 2.23, 2.23, 2.23, 2.23, 2.19], "that_offset_without_the_defect_A": [0.44, 0.52, 0.52, 0.51, 0.51, 0.51, 0.51, 0.56], "the_defect's_shift_of_the_bands_against_the_Fermi_level_eV": [0.14, 0.04, 0.2, 0.2, 0.15, 0.08, 0.03, 0.01]}}, "r²SCAN+rVV10_structure": {"formula": "Sc16N49Al32Pt40", "cell_A": [[5.636, 0.0, 0.0], [0.0, 9.81, 0.0], [1.509, -0.886, 31.615]], "only_these_atoms_are_printed": "those within 4.5 Å of the defect", "atoms_x_y_z_A": "N 4.62 1.96 -0.55; N 4.66 8.02 -0.48; N 2.26 0.04 -0.44; Sc 0.09 0.10 -0.39; Al 2.91 1.69 0.12; Al 2.92 8.19 0.12; Al 0.07 3.29 0.13; Al 0.07 6.63 0.13; N 0.14 0.42 1.61; N 2.97 1.80 2.00; N 0.13 3.22 2.02; N 0.08 6.68 2.02; N 2.90 8.05 2.02; Al 1.92 3.26 2.60; Al 4.72 1.76 2.62; Al 1.87 6.59 2.62; Sc 1.97 0.03 2.63; Al 4.60 7.96 2.78; N 5.47 9.61 2.82; N 1.84 3.14 4.50; N 4.65 1.82 4.52; N 1.77 6.67 4.52; N 4.55 7.90 4.63; N 2.07 0.01 4.83; Sc 5.56 9.77 4.99; Al 0.06 3.22 5.15; Al 2.88 1.71 5.15; Al 0.02 6.53 5.20; Al 2.80 8.10 5.20; N 5.50 9.78 7.23"}, "run_times": ["r²SCAN+rVV10 relaxation of the film's bulk crystal in VASP (12 atoms): 1,844 s on 32 vCPUs (AMD EPYC).", "r²SCAN+rVV10, PBEsol, LDA, RPBE, TASK band edges of the film's bulk crystal in VASP (12 atoms): 82 s on 32 vCPUs (Intel Xeon).", "HSE06 band edges of the film's bulk crystal in VASP (12 atoms): 927 s on 32 vCPUs (AMD EPYC).", "r²SCAN+rVV10 Berry phases and PBEsol optical permittivity of the film's bulk crystal in VASP (12 atoms): 672 s on 32 vCPUs (AMD EPYC).", "r²SCAN+rVV10 relaxation of an electrode's bulk crystal in VASP (4 atoms): 309 s on 16 vCPUs (AMD EPYC).", "r²SCAN+rVV10 relaxation and single points of a molecule in VASP (2 atoms): 178 s on 16 vCPUs (AMD EPYC).", "search for an interface's structure with the learned potential PET-MAD, 2 runs (88 atoms): 387 to 503 s each on 32 vCPUs (AMD EPYC, Intel Xeon).", "first relaxation of a capacitor with the learned potential PET-MAD, 7 runs (112 to 136 atoms): 14 to 24 s each on 8 vCPUs (AMD EPYC).", "r²SCAN+rVV10 relaxation of a capacitor in VASP, with steps from PET-MAD, 10 runs (112 to 137 atoms): 1,285 to 2,567 s each on 32 vCPUs (AMD EPYC, Intel Xeon).", "search for a defect's site with the learned potential PET-MAD (136 atoms): 167 s on 32 vCPUs (Intel Xeon).", "r²SCAN+rVV10 single point of a capacitor in VASP, with Bader charges by critic2, 2 runs (136 to 137 atoms): 906 to 1,056 s each on 32 vCPUs (AMD EPYC, Intel Xeon).", "PBEsol, LDA, RPBE single points of a capacitor in VASP, 2 runs (136 to 137 atoms): 996 to 1,043 s each on 32 vCPUs (AMD EPYC, Intel Xeon).", "PBEsol single point of a capacitor in VASP, 2 runs (136 to 137 atoms): 699 to 1,068 s each on 32 vCPUs (AMD EPYC, Intel Xeon).", "r²SCAN+rVV10 single point of a capacitor with spin in VASP, 2 runs (136 to 137 atoms): 4,445 to 4,890 s each on 32 vCPUs (Intel Xeon).", "TASK single point of a capacitor in VASP (136 atoms): 928 s on 32 vCPUs (Intel Xeon).", "r²SCAN+rVV10 band edges and Berry phase of a crystal that repeats the film's middle in VASP (12 atoms): 83 s on 32 vCPUs (AMD EPYC)."]}